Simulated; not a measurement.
{"formula": "BaSrCmNbO6", "space_group": "P-1", "property": "magnetic ordering temperature, exchange couplings and magnons", "method": {"name": "r²SCAN fit to collinear orders' energies, with a classical Monte Carlo", "program": "The DFT code and UppASD 6.0.2", "known_error": "Our tests had too few crystals with such spins to give its error."}, "notes": ["These values belong to the calculated collinear order, which may well not be the real one, and another order would have others.", "The couplings are from the energies of collinear orders, with the relaxed crystal held. 22 runs were made, in cells of up to 40 atoms. The k-meshes have 16 to 36 points.", "The Curie–Weiss temperature is much rougher than an ordering temperature, and can have the wrong sign where couplings compete.", "With the same couplings, quantum spins S would have mean-field and Curie–Weiss temperatures (S + 1)/S times as large as these classical ones.", "An element's sites are numbered as they come in the structure.", "The remaining notes are on the crystal's structure and ground state.", "Nearly all the compounds of Cm from which the hull is built are copies of like elements' compounds, so a missing competing phase is likelier than usual.", "The gap in r²SCAN is typically 20 to 30% too narrow, by our tests.", "With spin–orbit coupling a gap in r²SCAN is usually too narrow, so it needn't be nearer the real one than the gap without.", "r²SCAN can choose the wrong magnetic order, or give one to a crystal that really has none."], "caution": "Some of these results are doubtful; see the notes after them.", "values": {"neel_temperature_K": null}, "structure": {"cell": {"a": 5.982, "b": 6.002, "c": 8.462, "alpha": 89.6, "beta": 89.62, "gamma": 89.74}, "sites": [["Ba", "2i", 0.0048, 0.5211, 0.2501], ["Sr", "2i", 0.4934, 0.0301, 0.2485], ["Cm", "1a", 0, 0, 0], ["Cm", "1h", 0.5, 0.5, 0.5], ["Nb", "1b", 0, 0, 0.5], ["Nb", "1e", 0.5, 0.5, 0], ["O", "2i", 0.0817, -0.0061, 0.7301], ["O", "2i", 0.2015, 0.261, 0.4681], ["O", "2i", 0.2353, 0.3022, 0.0258], ["O", "2i", 0.2616, 0.8008, 0.4511], ["O", "2i", 0.3097, 0.7702, 0.0467], ["O", "2i", 0.4382, 0.5409, 0.7696]], "relaxed_in": "r²SCAN", "starting_structure": "a guess, made by putting other elements into another crystal's structure, with its cell estimated from like compounds, by learned potentials and a fit to DFT's volumes"}, "ground_state": {"method": "r²SCAN", "program": "dft", "energy_above_hull_meV_per_atom": 13, "magnetic_order": "antiferromagnetic", "kind_of_order_is_decided_in_this_method": false}, "notes_on_the_results": {"notes": ["Because of the f moments of Cm, none of the figures below is given as a value.", "They are fitted to E = −Σ J e·e over pairs of unit vectors, so a positive J favours parallel spins. There are 12 couplings, out to 8.5 Å, which take in those of longer bonds. Of the couplings, 1 is too small to tell from none, and taken as none. The fit misses the energies by 0.01 meV per spin, where those energies span 0.55 meV per spin. The spins are Cm1 7.0 and Cm2 7.0 μB, by the orders' net moments. Spin–orbit coupling is left out, and the functional describes the f moments of Cm badly, so what follows may be far from the truth.", "The chief couplings in meV, each with the first atom's number of such neighbours and how their spins lie: Cm1–Cm2 −0.05 (2 at 5.98 Å, opposed), −0.04 (2 at 5.98 Å, parallel), −0.01 (2 at 5.98 Å, parallel), −0.01 (2 at 6.02 Å, opposed); Cm1–Cm1 −0.07 (2 at 5.98 Å, parallel), −0.07 (2 at 6.00 Å, opposed), −0.12 (2 at 8.45 Å, opposed); Cm2–Cm2 −0.05 (2 at 5.98 Å, parallel), −0.04 (2 at 6.00 Å, opposed), −0.11 (2 at 8.46 Å, opposed), −0.06 (2 at 8.46 Å, opposed).", "All of one atom's couplings add up to: Cm1 +0.25, Cm2 +0.34 meV. In such a sum each counts as positive where it favours this order. In the model, parallel spins lie 0.52 meV per spin above this order, with the structure held.", "Cooled in UppASD, the model ends in a spiral or canted state, 0.02 meV per spin below this order. That gain is 12.8% of the cooled state's energy. In that state the Cm1–Cm1 pairs at 5.98 Å that are parallel in this order have a mean cosine of −0.50, and the Cm2–Cm2 pairs at 5.98 Å that are parallel in this order have a mean cosine of −0.50.", "In a classical Monte Carlo (UppASD) the cooled state orders at 0.69 K, against 1.4 K in mean field. That state isn't the collinear order that was calculated. The order's stiffness depends on distant couplings, which stand in for all longer ones, so the Monte Carlo's figure is rough. The Curie–Weiss temperature is −2.9 K for these classical spins.", "The remaining notes are on the crystal's structure and ground state.", "The magnetic order is undecided, since the lowest states are too close to rank with confidence.", "The gap depends on the order: in r²SCAN and on the same k-points, another state, with a net moment of 7.0 μB per formula unit, has a gap that is 0.30 eV narrower.", "The ground state's band edges weren't searched for again with spin–orbit coupling, so its gap with that may be too wide."]}, "run_times": {"this_property": ["r²SCAN single point, 22 runs (spin-polarised): from 20 s (20 atoms, 36 k-points) to 1.7 min (40 atoms, 3×3×3 k-mesh) on 16 vCPUs, summing to 22 min.", "UppASD, classical Heisenberg Monte Carlo temperature scan with the model's ground state (4 spins and 30 couplings per cell, supercells of some thousands of spins): 46 s on 16 vCPUs (AMD EPYC).", "Together these used 6.1 vCPU-hours."]}}